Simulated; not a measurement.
{"formula": "Sc6MoSb2", "space_group": "P-62m", "property": "Bader charges", "method": {"name": "r²SCAN, with Bader's analysis of the density", "program": "our DFT code", "known_error": "In our tests on over 100 crystals, our DFT code's and VASP's mean charges of an element differed by 0.01 e in the median, and by about 0.3 e at most, in perchlorates, where our DFT code's match a calculation with all the electrons."}, "notes": ["Sites are numbered by element in the order of the structure's list, and are given only where an element's atoms differ by 0.05 e or more.", "A Bader charge is not an oxidation state: in a salt it's usually smaller, and in an alloy it also counts how the atoms share the space.", "Our own script averages the atoms' charges, and gives any maximum of the density on a bond between two like atoms of a non-metal or metalloid to those atoms.", "Electrons between the atoms, as in an electride, count as an atom's unless the density has a maximum there.", "The values leave out spin–orbit coupling."], "structure": {"cell": {"a": 7.618, "c": 4.084}, "sites": [["Sc", "3f", 0.398, 0, 0], ["Sc", "3g", 0.7629, 0, 0.5], ["Mo", "1a", 0, 0, 0], ["Sb", "2d", "1/3", "2/3", 0.5]], "relaxed_in": "r²SCAN", "starting_structure": "a guess, made by putting other elements into another crystal's structure, and relaxing or resizing it with learned potentials"}, "values": {"mean_charges_e": {"Sc": 1.33, "Mo": -3.78, "Sb": -2.1}, "charges_of_unlike_sites_e": {"Sc1": 1.41, "Sc2": 1.26}, "mean_basin_volumes_Å3": {"Sc": 13.6, "Mo": 44.3, "Sb": 39.6}}, "ground_state": {"method": "r²SCAN", "program": "our DFT code", "energy_above_hull_meV_per_atom": 0, "magnetic_order": "none"}, "run_times": {"this_property": ["Our DFT code, r²SCAN single point with Bader charges (9 atoms, 588 k-points): 40 s on 4 vCPUs (AMD EPYC)."]}}